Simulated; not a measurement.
{"material": "I4/mcm SrS₂(001) on I4/mmm Sr₂TiO₄(001)", "family": "junctions of semiconductors and insulators", "design": {"substrate": "Sr2TiO4", "film": "SrS2", "fit": 1}, "method": "One abrupt interface between two stoichiometric slabs in vacuum, at 0 K, with the film strained to the substrate. Indices are on the axes of each space group's standard setting. Each crystal was relaxed beforehand in r²SCAN+rVV10 in VASP. The learned potential PET-MAD ranked its faces and endings, and with D3 chose the arrangement, and but for magnetic metals and some other magnets set the film's thinning and inner displacements and each slab's far face, which DFT holds as they are. r²SCAN+rVV10 in our DFT code (PAW, 480 eV, dipole correction) relaxed up to 6 Å on each side of the interface, and the same atoms of each slab alone, for up to three pairs of endings. The values are those of the pair with the highest work of separation less the cost of its two cuts, which is the potential's less what the bare slabs gain in DFT. Band edges are those of the unstrained bulk crystals in HSE06, plus any spin–orbit shift from r²SCAN in VASP, lined up by the atoms' potentials in each slab's middle, and followed to the interface along any field there.", "check_against_measurements": {"summary": "The valence offsets were compared with published measurements on 103 pairs, whatever face was measured, and the conduction offsets on 40, many of them derived from measured gaps. They were 0.91 and 0.93 eV off (root mean square). Half of the valence offsets were within 0.38 eV, but 19 missed by over 1 eV, and the worst by 3.9 eV. Sorted afterwards, those with a face that is said to be made neutral by a partly filled plane, or with a warning of a field, did no better than predicting no change, and those with a gap of over 6 eV were about 1.2 eV off. The work and the dipole are unchecked. About a fifth of the library was added after this comparison: most of its magnets, ordered alloys and semimetals, every crystal of over 24 atoms, and those with Pr, Nd or a noble gas.", "properties": {"valence offset": {"bar": "missed, with a mean error in a change of 0.92 eV, against a bar of 0.35 and 1.76 for predicting no change", "least_change_taken_as_resolved": "0.95 eV"}, "conduction offset": {"bar": "missed, with a mean error in a change of 0.70 eV, against a bar of 0.35 and 1.42 for predicting no change", "least_change_taken_as_resolved": "0.95 eV"}}}, "known_limit": "Our DFT code often warns that a k-mesh, which is shifted off Γ, lacks the crystal's symmetry. For 107 bulk crystals with that warning, the HSE06 gaps were within 0.1 eV of VASP's. Its effect on the slabs is untested.", "warnings": ["Nothing tests how far the two crystals would react in time, or whether this interface could be grown. Other faces, endings or oxygen contents can give very different values."], "caution": "Some of these results are doubtful; see the notes after them.", "substrate": {"formula": "Sr2TiO4", "space_group": "I4/mmm", "lattice_lengths_A": [3.881, 3.881, 12.579], "face": "(001)", "cells_in_the_ending": 1, "outer_planes_before_relaxing": "SrO, TiO₂ at 2.0 Å", "on_the_relaxed_bare_face": "each element's outermost atom lies at a depth of 0.0 Å for O, 0.2 Å for Sr and 1.9 Å for Ti", "hse06_gap_eV": 3.53, "r2scan_rvv10_gap_without_spin_orbit_coupling_eV": 2.43, "spin_orbit_coupling_included": true, "bare_ionisation_energy_eV": 4.86, "bare_electron_affinity_eV": 1.32}, "film": {"formula": "SrS2", "space_group": "I4/mcm", "lattice_lengths_A": [6.103, 6.103, 7.635], "face": "(001)", "cells_in_the_ending": 1, "outer_planes_before_relaxing": "S₂, Sr₂ at 1.9 Å (the cut goes through a plane of S₄, and leaves it partly filled, with S₂)", "on_the_relaxed_bare_face": "each element's outermost atom lies at a depth of 0.0 Å for S and 1.5 Å for Sr", "note": "The lattice lengths are the unstrained crystal's, and the bare levels the strained film's.", "hse06_gap_eV": 2.38, "r2scan_rvv10_gap_without_spin_orbit_coupling_eV": 1.68, "spin_orbit_coupling_included": true, "bare_ionisation_energy_eV": 5.49, "bare_electron_affinity_eV": 3.11}, "fit": "2 cells of SrS₂(001) on 5 of Sr₂TiO₄(001), with [110] along [2-10], in 75.3 Å² and 165 atoms; the film is strained by +0.6% and +0.6% in the plane and −0.2% along its normal", "values": {"valence_offset_eV": -0.29, "conduction_offset_eV": -1.45, "work_of_separation_J_per_m2": 0.37, "shortest_distance_across_A": 3.15, "interface_dipole_eV": 0.34, "alignment": "staggered (type II), with the lower conduction edge in SrS₂ and the higher valence edge in Sr₂TiO₄"}, "standard_errors": {}, "definitions": {"valence_offset_eV": "The film's valence edge less the substrate's.", "conduction_offset_eV": "The film's conduction edge less the substrate's.", "work_of_separation_J_per_m2": "The energy to part the interface into two relaxed slabs, with the film still strained.", "shortest_distance_across_A": "The shortest distance between an atom of the substrate and one of the film.", "interface_dipole_eV": "How far joining raises the film's levels against the substrate's, from where a common vacuum level puts them."}, "search": ["the learned potential PET-MAD, with D3's dispersion, relaxed 32 placings, and has a work of separation of 0.53 J/m² for this one", "Sr₂TiO₄ ends, before relaxing and in one cell of its face, in SrO, TiO₂ at 2.0 Å", "SrS₂ ends, before relaxing and in one cell of its face, in S₂, Sr₂ at 1.9 Å (the cut goes through a plane of S₄, and leaves it partly filled, with S₂)"], "other_endings": [], "bonding": "shortest distance across 3.15 Å (S–Sr, the film's atom first); contacts within 1.17 times their covalent radii and 0.7 Å of both atoms' shortest: S–Sr 5.3 per nm² at 3.15–3.16 Å", "structure": {"cell_A": [[3.881, 7.763, 0.0], [-7.763, 3.881, 0.0], [0.0, 0.0, 51.2]], "symbols": "O Sr Ti O O Sr O O Sr Ti O O Sr O O Sr Ti O O Sr O O Sr Ti O O Sr O O Sr Ti O O Sr O O Sr Ti O O Sr O O Sr Ti O O Sr O O Sr Ti O O Sr O O Sr Ti O O Sr O O Sr Ti O O Sr O O Sr Ti O O Sr O O Sr Ti O O Sr O O Sr Ti O O Sr O O Sr Ti O O Sr O O Sr Ti O O Sr O S S Sr Sr S S S S Sr Sr S S S S Sr Sr S S S S Sr Sr S S S S Sr Sr S S S S Sr Sr S S S S Sr Sr S S S S Sr Sr S S S S Sr Sr S S S S Sr Sr S S", "substrate_atoms": 105, "positions_from_the_learned_potential_A": [[-3.89, 3.88, 6.68], [-1.94, 5.83, 6.84], [-3.88, 3.89, 8.62], [-1.94, 3.88, 8.63], [-3.88, 5.82, 8.63], [-1.94, 5.82, 10.48], [-3.89, 3.88, 10.63], [-1.94, 5.82, 12.94], [-3.88, 3.88, 13.1], [-1.94, 5.82, 14.93], [-3.88, 5.82, 14.93], [-1.94, 3.88, 14.93], [-3.88, 3.88, 16.76], [-1.94, 5.82, 16.92], [-3.86, 3.89, 19.21], [-1.93, 5.81, 19.41], [-3.87, 3.87, 21.25], [-1.94, 3.88, 21.24], [-3.88, 5.82, 21.28], [-1.95, 5.82, 23.06], [-0.1, 7.75, 23.16], [-3.89, 7.76, 6.68], [-1.94, 9.71, 6.84], [-3.88, 7.77, 8.62], [-1.94, 7.76, 8.63], [-3.88, 9.7, 8.63], [-1.94, 9.71, 10.48], [-3.89, 7.76, 10.63], [-1.94, 9.7, 12.94], [-3.88, 7.76, 13.1], [-1.94, 9.7, 14.93], [-3.88, 9.7, 14.93], [-1.94, 7.76, 14.93], [-3.88, 7.76, 16.76], [-1.94, 9.7, 16.92], [-3.9, 7.75, 19.21], [-1.94, 9.7, 19.4], [-3.88, 7.77, 21.25], [-1.95, 7.76, 21.18], [-3.88, 9.71, 21.2], [-1.94, 9.7, 23.03], [-3.9, 3.79, 23.16], [3.87, 7.76, 6.68], [-5.82, 5.83, 6.84], [-7.76, 3.89, 8.62], [-5.83, 3.88, 8.63], [-0.0, 1.94, 8.63], [-5.82, 5.82, 10.48], [3.88, 7.76, 10.63], [-5.82, 5.82, 12.94], [-7.76, 3.88, 13.1], [-5.82, 5.82, 14.93], [0.0, 1.94, 14.93], [-5.82, 3.88, 14.93], [-7.76, 3.88, 16.76], [-5.82, 5.82, 16.92], [-0.02, 0.02, 19.21], [-5.82, 5.83, 19.41], [-7.75, 3.88, 21.26], [-5.81, 3.88, 21.18], [-0.01, 1.94, 21.23], [-5.8, 5.82, 23.07], [-3.87, 7.85, 23.16], [-0.01, 3.88, 6.68], [1.95, 5.83, 6.84], [0.0, 3.89, 8.62], [1.94, 3.88, 8.63], [-0.0, 5.82, 8.63], [1.94, 5.82, 10.48], [-0.0, 3.88, 10.63], [1.94, 5.82, 12.94], [0.0, 3.88, 13.1], [1.94, 5.82, 14.93], [0.0, 5.82, 14.93], [-5.82, 7.76, 14.93], [0.0, 3.88, 16.76], [1.94, 5.82, 16.92], [-0.0, 3.88, 19.22], [1.94, 5.83, 19.41], [0.0, 3.88, 21.27], [-5.82, 7.76, 21.23], [0.01, 5.82, 21.23], [1.95, 5.82, 23.06], [-7.66, 3.89, 23.16], [-0.01, 7.76, 6.68], [-1.94, 1.95, 6.84], [0.0, 7.77, 8.62], [1.94, 7.76, 8.63], [-0.0, 9.7, 8.63], [-1.94, 1.94, 10.48], [-0.0, 7.76, 10.63], [-1.94, 1.94, 12.94], [0.0, 7.76, 13.1], [-1.94, 1.94, 14.93], [-3.88, 1.94, 14.93], [1.94, 7.76, 14.93], [0.0, 7.76, 16.76], [-1.94, 1.94, 16.92], [0.03, 7.74, 19.21], [-1.93, 1.93, 19.41], [-0.0, 7.76, 21.26], [1.94, 7.76, 21.29], [-0.0, 9.69, 21.19], [-1.94, 1.94, 23.07], [-0.0, 3.88, 23.18], [-3.42, 6.74, 44.52], [1.46, 6.81, 44.52], [-6.8, 4.83, 42.92], [-4.86, 8.71, 42.92], [0.45, 4.81, 41.07], [-2.42, 8.74, 41.07], [2.87, 7.28, 40.96], [-4.84, 6.27, 40.97], [-4.86, 8.71, 39.12], [-0.98, 6.77, 39.09], [-3.45, 6.76, 37.2], [1.48, 6.79, 37.2], [0.94, 3.42, 37.2], [-2.91, 10.13, 37.2], [-0.98, 6.77, 35.31], [-4.86, 8.71, 35.28], [0.43, 4.82, 33.39], [-2.4, 8.73, 33.39], [2.89, 7.3, 33.39], [-4.85, 6.25, 33.39], [-4.86, 8.71, 31.5], [-0.98, 6.77, 31.47], [-3.38, 6.72, 29.7], [1.5, 6.78, 29.72], [0.89, 3.31, 29.37], [-2.94, 10.09, 29.38], [-0.48, 6.91, 27.58], [-4.68, 8.28, 27.63], [2.2, 6.73, 26.07], [-4.94, 5.75, 26.08], [-1.48, 0.92, 44.52], [-4.36, 4.87, 44.52], [-0.98, 6.77, 42.92], [-2.92, 2.89, 42.92], [-5.37, 2.87, 41.07], [-0.48, 2.91, 41.07], [-2.95, 5.34, 40.96], [0.98, 8.21, 40.97], [-2.92, 2.89, 39.12], [-6.8, 4.83, 39.09], [-1.51, 0.94, 37.2], [-4.34, 4.85, 37.2], [-1.0, 9.24, 37.2], [-0.97, 4.31, 37.2], [-6.81, 4.83, 35.31], [-2.92, 2.89, 35.28], [-5.39, 2.88, 33.39], [-0.46, 2.9, 33.39], [-2.94, 5.36, 33.39], [0.97, 8.19, 33.39], [-2.92, 2.89, 31.5], [-6.8, 4.83, 31.47], [-1.52, 0.95, 29.72], [-4.41, 4.87, 29.7], [-0.98, 9.28, 29.37], [-0.92, 4.42, 29.38], [-7.3, 4.69, 27.58], [-3.1, 3.33, 27.64], [-2.84, 5.86, 26.08], [1.67, 8.76, 26.07]], "relaxed_positions_A": [[-3.89, 3.88, 6.68], [-1.94, 5.83, 6.84], [-3.88, 3.89, 8.62], [-1.94, 3.88, 8.63], [-3.88, 5.82, 8.63], [-1.94, 5.82, 10.48], [-3.89, 3.88, 10.63], [-1.94, 5.82, 12.94], [-3.88, 3.88, 13.1], [-1.94, 5.82, 14.93], [-3.88, 5.82, 14.93], [-1.94, 3.88, 14.93], [-3.88, 3.88, 16.76], [-1.94, 5.82, 16.92], [-3.87, 3.89, 19.23], [-1.95, 5.82, 19.38], [-3.88, 3.87, 21.24], [-1.94, 3.88, 21.22], [-3.88, 5.82, 21.27], [-1.94, 5.82, 23.01], [-0.08, 7.74, 23.18], [-3.89, 7.76, 6.68], [-1.94, 9.71, 6.84], [-3.88, 7.77, 8.62], [-1.94, 7.76, 8.63], [-3.88, 9.7, 8.63], [-1.94, 9.71, 10.48], [-3.89, 7.76, 10.63], [-1.94, 9.7, 12.94], [-3.88, 7.76, 13.1], [-1.94, 9.7, 14.93], [-3.88, 9.7, 14.93], [-1.94, 7.76, 14.93], [-3.88, 7.76, 16.76], [-1.94, 9.7, 16.92], [-3.9, 7.75, 19.23], [-1.94, 9.7, 19.38], [-3.89, 7.77, 21.24], [-1.95, 7.76, 21.2], [-3.88, 9.71, 21.2], [-1.94, 9.7, 22.99], [-3.86, 3.8, 23.18], [3.87, 7.76, 6.68], [-5.82, 5.83, 6.84], [-7.76, 3.89, 8.62], [-5.83, 3.88, 8.63], [-0.0, 1.94, 8.63], [-5.82, 5.82, 10.48], [3.88, 7.76, 10.63], [-5.82, 5.82, 12.94], [-7.76, 3.88, 13.1], [-5.82, 5.82, 14.93], [0.0, 1.94, 14.93], [-5.82, 3.88, 14.93], [-7.76, 3.88, 16.76], [-5.82, 5.82, 16.92], [-0.01, 0.01, 19.23], [-5.82, 5.82, 19.38], [-7.75, 3.89, 21.24], [-5.81, 3.88, 21.2], [-0.0, 1.94, 21.22], [-5.82, 5.82, 23.01], [-3.9, 7.84, 23.18], [-0.01, 3.88, 6.68], [1.95, 5.83, 6.84], [0.0, 3.89, 8.62], [1.94, 3.88, 8.63], [-0.0, 5.82, 8.63], [1.94, 5.82, 10.48], [-0.0, 3.88, 10.63], [1.94, 5.82, 12.94], [0.0, 3.88, 13.1], [1.94, 5.82, 14.93], [0.0, 5.82, 14.93], [-5.82, 7.76, 14.93], [0.0, 3.88, 16.76], [1.94, 5.82, 16.92], [-0.0, 3.88, 19.23], [1.94, 5.83, 19.38], [-0.0, 3.88, 21.23], [-5.83, 7.76, 21.22], [0.0, 5.82, 21.22], [1.94, 5.82, 23.01], [-7.68, 3.91, 23.18], [-0.01, 7.76, 6.68], [-1.94, 1.95, 6.84], [0.0, 7.77, 8.62], [1.94, 7.76, 8.63], [-0.0, 9.7, 8.63], [-1.94, 1.94, 10.48], [-0.0, 7.76, 10.63], [-1.94, 1.94, 12.94], [0.0, 7.76, 13.1], [-1.94, 1.94, 14.93], [-3.88, 1.94, 14.93], [1.94, 7.76, 14.93], [0.0, 7.76, 16.76], [-1.94, 1.94, 16.92], [0.01, 7.75, 19.23], [-1.94, 1.94, 19.38], [-0.01, 7.76, 21.24], [1.94, 7.76, 21.27], [-0.0, 9.69, 21.2], [-1.94, 1.94, 23.01], [-0.0, 3.88, 23.2], [-3.42, 6.75, 44.36], [1.47, 6.82, 44.35], [-6.8, 4.84, 42.75], [-4.86, 8.72, 42.75], [0.46, 4.81, 40.91], [-2.42, 8.74, 40.91], [2.88, 7.29, 40.8], [-4.84, 6.28, 40.8], [-4.86, 8.72, 38.96], [-0.98, 6.78, 38.92], [-3.45, 6.76, 37.04], [1.49, 6.79, 37.04], [0.95, 3.43, 37.04], [-2.9, 10.13, 37.04], [-0.98, 6.78, 35.15], [-4.86, 8.72, 35.12], [0.44, 4.82, 33.23], [-2.4, 8.73, 33.23], [2.89, 7.31, 33.23], [-4.85, 6.25, 33.23], [-4.86, 8.72, 31.34], [-0.98, 6.78, 31.31], [-3.41, 6.74, 29.61], [1.5, 6.79, 29.61], [0.9, 3.32, 29.22], [-2.94, 10.07, 29.21], [-0.42, 6.93, 27.4], [-4.65, 8.19, 27.39], [2.22, 6.75, 26.0], [-4.9, 5.54, 26.02], [-1.48, 0.93, 44.36], [-4.35, 4.88, 44.35], [-0.98, 6.78, 42.75], [-2.92, 2.9, 42.75], [-5.37, 2.87, 40.91], [-0.48, 2.92, 40.91], [-2.94, 5.34, 40.8], [0.99, 8.22, 40.8], [-2.92, 2.9, 38.96], [-6.8, 4.84, 38.92], [-1.51, 0.94, 37.04], [-4.34, 4.85, 37.04], [-0.99, 9.25, 37.04], [-0.96, 4.31, 37.04], [-6.8, 4.84, 35.15], [-2.92, 2.9, 35.12], [-5.39, 2.88, 33.23], [-0.45, 2.91, 33.23], [-2.93, 5.37, 33.23], [0.98, 8.19, 33.23], [-2.92, 2.9, 31.34], [-6.8, 4.84, 31.31], [-1.51, 0.94, 29.61], [-4.37, 4.88, 29.61], [-0.96, 9.31, 29.21], [-0.92, 4.42, 29.22], [-7.35, 4.69, 27.4], [-3.13, 3.43, 27.39], [-2.88, 6.08, 26.02], [1.65, 8.76, 26.0]], "largest_force_eV_per_A": 0.047}, "notes_on_the_results": {"warnings": ["SrS₂'s bare levels, and so the dipole, are those of its partly filled plane, and may be far from a real surface's. So may the line-up, where the crystals hardly bond."]}, "run_times": ["structure search with the learned potential PET-MAD and D3 (165 atoms): 322 s on 16 vCPUs (AMD EPYC).", "r²SCAN+rVV10 potentials and edges of a bulk crystal in our DFT code, 2 runs (6 to 7 atoms): 4 to 5 s each on 16 vCPUs (AMD EPYC).", "HSE06 band edges of a bulk crystal in our DFT code, 2 runs (6 to 7 atoms): 5 to 10 s each on 16 vCPUs (AMD EPYC).", "r²SCAN+rVV10 relaxation of a slab in our DFT code, 3 runs (60 to 165 atoms): 43 to 755 s each on 16 vCPUs (Intel Xeon).", "r²SCAN+rVV10 single point of a slab in our DFT code, 3 runs (60 to 165 atoms): 51 to 860 s each on 16 vCPUs (AMD EPYC, Intel Xeon)."]}